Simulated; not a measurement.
{"subject": "Diffusion of Sn in place of Si, with one Si vacancy, along the (113) twin boundary of TiSi2 (C54)", "series": ["Vacancies, alone or with a guest, diffusing along the (113) twin boundary of TiSi2 (C54), in which the moving element changes", "Diffusion of Sn in place of Si, with one Si vacancy, along grain boundaries of TiSi2 (C54), in which the boundary changes"], "method": "Plane-wave PAW r²SCAN, at a cutoff of 360 eV, with no spin–orbit coupling, zero-point energy, tunnelling or entropy. The periodic cell has 144 sites and one defect, 8.3 Å from its images. Its size is fixed, as are the atoms at its second boundary, 14.3 Å away. The perfect crystal's cell has 96 sites, and meshes that are about as dense. A learned potential proposed the defect's forms and the hops between them, some of several atoms at once, within about 4.5 Å of the boundary. An optimiser of ours then relaxed on r²SCAN's forces the forms that might be lowest, and the forms and saddles of the lowest routes, aiming at 0.03 eV/Å, on 5 k-points and with a Gaussian smearing of 0.25 eV. Those runs had no spin. It passed by those of the host's hops that the potential, corrected by the case's DFT results, put about 0.3 eV or more under their route's top. Hops in which atoms pass from site to site in a ring round the cell, or that take an antisite about half its width from the rest of the defect, were left out. Each relaxed hop was traced from end to end, in steps that move no atom by more than about 1 Å, so a short one may have no points but its ends and its top. No frequencies were calculated. Each energy is a single point on 28 k-points, with a search for lower electronic states, extrapolated from a smearing of 0.15 eV. There the program solves a few k-points and interpolates to the rest, and the search's trials take a coarser mesh. The other methods are such single points on r²SCAN's deciding structures, on 28 k-points, scaled to their own volume of TiSi2: PBEsol (330 eV, lengths × 0.996) and RPBE (330 eV, lengths × 1.0114). Lengths, charges and moments are r²SCAN's. A route is a chain of hops that carries Sn on without end, at least partly along the named direction, and its migration barrier is its highest point over that defect's lowest form. A guest and its vacancy or extra atom travel together, within about half the cell's width, so routes on which they part are left out. Of the host's atoms only Si was sent from site to site, so forms and routes with antisites weren't sought, though any that turned up count. They could raise or lower the barrier. Each migration barrier counts from the lowest state in its own cell, so where the boundary binds the mover it can have a higher one than the crystal and still carry more.", "known_errors": "In random cases without a gap, a second search, twice as hard and on another potential, changed the easiest direction's value by 0.03 eV on average (2% of the mean value), and by over 0.1 eV in 4 of 32, and the other direction's by 0.02 eV on average (1% of the mean value), and by over 0.1 eV in 3 of 32. In tests, mostly of metals' grain boundaries, a new search in a cell of about twice the area changed the easiest direction's value by 0.15 eV on average (8% of the mean value), and by over 0.1 eV in 7 of 12, and the other direction's by 0.13 eV on average (6% of the mean value), and by over 0.1 eV in 3 of 11. One ordered boundary or interface at 0 K isn't a real one, which is more disordered and has many routes. ", "lab_check": "Too few measurements could be compared to pass or fail our migration barriers in conducting compounds. The mean error of r²SCAN was 1.56 eV for 3 loosely measured activation energies of guests in films of TiN (205% of their size, with all of ours too high). Such measurements disagree widely, and a film may have open gaps between its grains.", "clean_boundary": {"method": "r²SCAN", "crystal": "C54", "disorientation_deg": 68.98, "energy_J_m2": 1.369, "excess_volume_A": 0.21, "roomiest_hole_radius_A": 2.13, "roomiest_hole_radius_in_the_bulk_A": 1.74, "repeat_in_coincidence_cells": 1, "found_by": "A search of 7,218 trials on interatomic potentials, ranked by the learned PET-MAD, varied the grains' slide, the boundary's number of atoms and its repeat, at the crystal's composition. r²SCAN relaxed the lowest candidates, and this is the lowest of those that ended soundly, or the simplest that ties with it. Another form lies within 3% of its energy."}, "in_the_perfect_crystal": [{"defect": "Sn in place of Si, with one Si vacancy", "searched": {"PET-MAD": {"starts": 48, "forms": 21, "paths": 64}, "r²SCAN": {"forms": 6, "paths": 6, "further_tops_looked_at": 2}}, "forms": [{"form": "A", "Sn": {"neighbours_A": {"Ti": [2.62, 2.73, 2.74, 2.87, 2.89], "Si": [2.74, 2.76, 2.77, 2.95, 3.03, 3.03, 3.27, 3.36]}, "next_atom_beyond_those_A": 4.04, "Voronoi_volume_A3": 17.3, "from_the_nearest_Si_site_A": 0.22, "Bader_charge_e": -0.29}, "emptiest_Si_site_before_it_was_emptied": {"neighbours_A": {"Si": [2.52, 2.52, 2.67, 2.79, 2.79, 3.19, 3.19, 3.19, 3.19], "Ti": [2.55, 2.55, 2.74, 2.74, 2.78]}, "next_atom_beyond_those_A": 4.18, "Voronoi_volume_A3": 13.9}, "nearest_atom_to_that_site_now_A": 2.3, "Sn_to_that_A": 2.3, "over_the_lowest_form_eV": {"r²SCAN": 0.0}}, {"form": "B", "Sn": {"neighbours_A": {"Si": [2.61, 2.61, 2.98, 2.98, 3.05, 3.05, 3.37, 3.37], "Ti": [2.71, 2.71, 2.72, 2.72, 3.1]}, "next_atom_beyond_those_A": 3.9, "Voronoi_volume_A3": 17.1, "from_the_nearest_Si_site_A": 0.31, "Bader_charge_e": -0.3}, "emptiest_Si_site_before_it_was_emptied": {"neighbours_A": {"Si": [2.52, 2.52, 2.67, 2.79, 2.79, 3.19, 3.19, 3.19, 3.19], "Ti": [2.55, 2.55, 2.74, 2.74, 2.78]}, "next_atom_beyond_those_A": 4.18, "Voronoi_volume_A3": 13.9}, "nearest_atom_to_that_site_now_A": 2.36, "Sn_to_that_A": 2.36, "over_the_lowest_form_eV": {"r²SCAN": 0.05}}, {"form": "C", "Sn": {"neighbours_A": {"Ti": [2.61, 2.67, 2.77, 2.78, 2.94], "Si": [2.61, 2.74, 2.87, 2.92, 3.06, 3.21, 3.24, 3.3]}, "next_atom_beyond_those_A": 4.05, "Voronoi_volume_A3": 16.7, "from_the_nearest_Si_site_A": 0.2, "Bader_charge_e": -0.42}, "emptiest_Si_site_before_it_was_emptied": {"neighbours_A": {"Si": [2.52, 2.52, 2.67, 2.79, 2.79, 3.19, 3.19, 3.19, 3.19], "Ti": [2.55, 2.55, 2.74, 2.74, 2.78]}, "next_atom_beyond_those_A": 4.18, "Voronoi_volume_A3": 13.9}, "nearest_atom_to_that_site_now_A": 2.54, "Sn_to_that_A": 2.59, "over_the_lowest_form_eV": {"r²SCAN": 0.19}}, {"form": "D", "Sn": {"neighbours_A": {"Ti": [2.65, 2.65, 2.79, 2.8, 2.86], "Si": [2.66, 2.66, 2.83, 2.85, 2.86, 3.17, 3.18, 3.18, 3.22]}, "next_atom_beyond_those_A": 4.19, "Voronoi_volume_A3": 15.3, "from_the_nearest_Si_site_A": 0.01, "Bader_charge_e": -0.28}, "emptiest_Si_site_before_it_was_emptied": {"neighbours_A": {"Si": [2.52, 2.52, 2.67, 2.79, 2.79, 3.19, 3.19, 3.19, 3.19], "Ti": [2.55, 2.55, 2.74, 2.74, 2.78]}, "next_atom_beyond_those_A": 4.18, "Voronoi_volume_A3": 13.9}, "nearest_atom_to_that_site_now_A": 2.52, "Sn_to_that_A": 4.75, "over_the_lowest_form_eV": {"r²SCAN": 0.34}}, {"form": "E", "Sn": {"neighbours_A": {"Ti": [2.64, 2.64, 2.82, 2.82, 2.84], "Si": [2.67, 2.67, 2.8, 2.85, 2.85, 3.18, 3.18, 3.2, 3.2]}, "next_atom_beyond_those_A": 4.21, "Voronoi_volume_A3": 15.3, "from_the_nearest_Si_site_A": 0.01, "Bader_charge_e": -0.29}, "emptiest_Si_site_before_it_was_emptied": {"neighbours_A": {"Si": [2.52, 2.52, 2.67, 2.79, 2.79, 3.19, 3.19, 3.19, 3.19], "Ti": [2.55, 2.55, 2.74, 2.74, 2.78]}, "next_atom_beyond_those_A": 4.18, "Voronoi_volume_A3": 13.9}, "nearest_atom_to_that_site_now_A": 2.52, "Sn_to_that_A": 5.48, "over_the_lowest_form_eV": {"r²SCAN": 0.35}}], "main_hops": [{"hop": 1, "between_forms": ["C", "C"], "atoms_that_move_A": [["Sn", 2.39]], "Sn_at_the_top": {"neighbours_A": {"Si": [2.53, 2.53], "Ti": [2.58, 2.62, 2.62, 3.02, 3.02]}, "next_atom_beyond_those_A": 3.59, "Voronoi_volume_A3": 18.7, "Bader_charge_e": -0.54}, "top_over_its_two_ends_eV": {"r²SCAN": [0.56, 0.56]}, "top_over_the_lowest_form_eV": {"r²SCAN": 0.75}}, {"hop": 2, "between_forms": ["one that isn't listed", "E"], "atoms_that_move_A": [["Si", 2.63]], "Si_at_the_top": {"neighbours_A": {"Ti": [2.43, 2.43], "Si": [2.56, 2.56, 2.57, 2.57]}, "next_atom_beyond_those_A": 3.15, "Voronoi_volume_A3": 16.6, "Bader_charge_e": -0.59}, "top_over_the_lowest_form_eV": {"r²SCAN": 0.75}}, {"hop": 3, "between_forms": ["E", "D"], "atoms_that_move_A": [["Si", 2.66]], "Si_at_the_top": {"neighbours_A": {"Si": [2.3, 2.35], "Ti": [2.47, 2.51, 2.52, 2.81, 2.99]}, "next_atom_beyond_those_A": 3.49, "Voronoi_volume_A3": 16.7, "Bader_charge_e": -0.74}, "top_over_its_two_ends_eV": {"r²SCAN": [0.45, 0.46]}, "top_over_the_lowest_form_eV": {"r²SCAN": 0.79}}], "lowest_route_in_any_direction": {"hops_in_a_repeat": 10, "repeat_A": 4.75, "highest_hop": 3, "migration_barrier_eV": {"r²SCAN": 0.79, "PBEsol": 0.93, "RPBE": 0.83}}}], "at_the_boundary": [{"defect": "Sn in place of Si, with one Si vacancy", "searched": {"PET-MAD": {"starts": 292, "forms": 297, "paths": 306}, "r²SCAN": {"forms": 36, "paths": 26, "further_tops_looked_at": 6}}, "forms": [{"form": "A", "Sn": {"height_A": 0.7, "neighbours_A": {"Si": [2.8, 2.83, 3.01, 3.03, 3.11, 3.13, 3.17, 3.29, 3.35], "Ti": [2.84, 2.85, 2.94, 2.97, 3.05]}, "next_atom_beyond_those_A": 3.72, "Voronoi_volume_A3": 18.6, "from_the_nearest_Si_site_A": 0.44, "Bader_charge_e": -0.11}, "emptiest_Si_site_before_it_was_emptied": {"height_A": 0.62, "neighbours_A": {"Si": [2.27, 2.4, 2.59, 2.65, 2.69], "Ti": [2.52, 2.62, 2.8, 2.91]}, "next_atom_beyond_those_A": 2.96, "Voronoi_volume_A3": 13.6}, "nearest_atom_to_that_site_now_A": 1.85, "Sn_to_that_A": 2.35, "host_atoms_well_off_their_sites": 2, "over_the_lowest_form_eV": {"r²SCAN": 0.0}}, {"form": "B", "Sn": {"height_A": 0.8, "neighbours_A": {"Si": [2.65, 2.86, 2.93, 3.0, 3.07, 3.28, 3.33, 3.36, 3.39], "Ti": [2.83, 2.84, 2.88, 2.96, 3.06]}, "next_atom_beyond_those_A": 3.47, "Voronoi_volume_A3": 18.4, "from_the_nearest_Si_site_A": 0.19, "Bader_charge_e": -0.11}, "emptiest_Si_site_before_it_was_emptied": {"height_A": 0.62, "neighbours_A": {"Si": [2.27, 2.4, 2.59, 2.65, 2.69], "Ti": [2.52, 2.62, 2.8, 2.91]}, "next_atom_beyond_those_A": 2.96, "Voronoi_volume_A3": 13.6}, "nearest_atom_to_that_site_now_A": 1.39, "Sn_to_that_A": 2.58, "host_atoms_well_off_their_sites": 2, "over_the_lowest_form_eV": {"r²SCAN": 0.04}}, {"form": "C", "Sn": {"height_A": 0.81, "neighbours_A": {"Si": [2.7, 2.9, 2.96, 2.96, 3.03, 3.04, 3.21, 3.33], "Ti": [2.74, 2.79, 2.91, 2.97, 3.22]}, "next_atom_beyond_those_A": 3.4, "Voronoi_volume_A3": 18.1, "from_the_nearest_Si_site_A": 0.25, "Bader_charge_e": -0.13}, "emptiest_Si_site_before_it_was_emptied": {"height_A": 0.62, "neighbours_A": {"Si": [2.27, 2.4, 2.59, 2.65, 2.69], "Ti": [2.52, 2.62, 2.8, 2.91]}, "next_atom_beyond_those_A": 2.96, "Voronoi_volume_A3": 13.6}, "nearest_atom_to_that_site_now_A": 1.77, "Sn_to_that_A": 2.51, "over_the_lowest_form_eV": {"r²SCAN": 0.12}}, {"form": "D", "Sn": {"height_A": 0.45, "neighbours_A": {"Si": [2.73, 2.74, 2.89, 2.9, 3.01, 3.31], "Ti": [2.74, 2.74, 3.15, 3.36, 3.36]}, "next_atom_beyond_those_A": 3.55, "Voronoi_volume_A3": 19.1, "from_the_nearest_Si_site_A": 1.22, "Bader_charge_e": -0.01}, "emptiest_Si_site_before_it_was_emptied": {"height_A": 0.62, "neighbours_A": {"Si": [2.27, 2.4, 2.59, 2.65, 2.69], "Ti": [2.52, 2.62, 2.8, 2.91]}, "next_atom_beyond_those_A": 2.96, "Voronoi_volume_A3": 13.6}, "nearest_atom_to_that_site_now_A": 1.6, "Sn_to_that_A": 1.6, "host_atoms_well_off_their_sites": 1, "over_the_lowest_form_eV": {"r²SCAN": 0.64}}, {"form": "E", "Sn": {"height_A": 0.39, "neighbours_A": {"Ti": [2.59, 2.65, 2.67, 2.99, 3.21], "Si": [2.72, 2.75, 2.75, 2.79, 3.05]}, "next_atom_beyond_those_A": 3.38, "Voronoi_volume_A3": 18.3, "from_the_nearest_Si_site_A": 0.38, "Bader_charge_e": -0.29}, "emptiest_Si_site_before_it_was_emptied": {"height_A": 0.99, "neighbours_A": {"Si": [2.53, 2.59, 2.69, 2.9, 3.1, 3.1, 3.14], "Ti": [2.66, 2.68, 2.73, 2.91, 3.15]}, "next_atom_beyond_those_A": 3.35, "Voronoi_volume_A3": 15.9}, "nearest_atom_to_that_site_now_A": 2.49, "Sn_to_that_A": 2.78, "over_the_lowest_form_eV": {"r²SCAN": 1.58}}, {"form": "F", "Sn": {"height_A": 0.39, "neighbours_A": {"Ti": [2.58, 2.68, 2.73, 2.91, 3.13], "Si": [2.79, 2.87, 2.94, 3.09, 3.17, 3.24]}, "next_atom_beyond_those_A": 3.44, "Voronoi_volume_A3": 18.2, "from_the_nearest_Si_site_A": 0.36, "Bader_charge_e": -0.43}, "emptiest_Si_site_before_it_was_emptied": {"height_A": 0.8, "neighbours_A": {"Si": [2.44, 2.5, 2.53, 2.89, 2.97], "Ti": [2.51, 2.56, 2.57, 2.59, 2.62]}, "next_atom_beyond_those_A": 3.36, "Voronoi_volume_A3": 13.5}, "nearest_atom_to_that_site_now_A": 2.29, "Sn_to_that_A": 2.69, "host_atoms_well_off_their_sites": 3, "over_the_lowest_form_eV": {"r²SCAN": 1.99}}, {"form": "G", "Sn": {"height_A": 0.58, "neighbours_A": {"Si": [2.58, 2.59, 2.68, 2.69, 2.92], "Ti": [2.83, 2.89, 2.89, 3.01]}, "next_atom_beyond_those_A": 3.42, "Voronoi_volume_A3": 17.5, "from_the_nearest_Si_site_A": 1.59, "Bader_charge_e": -0.09}, "emptiest_Si_site_before_it_was_emptied": {"height_A": 1.79, "neighbours_A": {"Si": [2.55, 2.59, 2.68, 2.84, 2.89, 3.13], "Ti": [2.58, 2.64, 2.67, 2.78, 2.86]}, "next_atom_beyond_those_A": 3.29, "Voronoi_volume_A3": 15.1}, "nearest_atom_to_that_site_now_A": 1.84, "Sn_to_that_A": 3.86, "host_atoms_well_off_their_sites": 4, "over_the_lowest_form_eV": {"r²SCAN": 2.26}}], "main_hops": [{"hop": 1, "between_forms": ["one that isn't listed", "E"], "atoms_that_move_A": [["Si", 1.32]], "Si_at_the_top": {"height_A": 0.62, "neighbours_A": {"Si": [2.29, 2.4, 2.66, 2.66], "Ti": [2.56, 2.66, 2.81, 2.88]}, "next_atom_beyond_those_A": 3.02, "Voronoi_volume_A3": 15.6, "Bader_charge_e": -0.62}, "top": "Its higher end, as no barrier was found between the two.", "top_over_the_lowest_form_eV": {"r²SCAN": 1.58}}, {"hop": 2, "between_forms": ["one that isn't listed", "one that isn't listed"], "atoms_that_move_A": [["Sn", 2.51], ["Si", 1.48]], "Sn_at_the_top": {"height_A": 0.14, "neighbours_A": {"Ti": [2.59, 2.63, 3.03], "Si": [2.61, 2.63, 2.76, 3.06]}, "next_atom_beyond_those_A": 3.28, "Voronoi_volume_A3": 18.9, "Bader_charge_e": -0.11}, "top_over_the_lowest_form_eV": {"r²SCAN": 1.62}}, {"hop": 3, "between_forms": ["E", "D"], "atoms_that_move_A": [["Si", 2.71], ["Si", 1.56], ["Sn", 1.31]], "Sn_at_the_top": {"height_A": 0.4, "neighbours_A": {"Ti": [2.59, 2.64, 2.68, 2.93, 3.27], "Si": [2.69, 2.7, 2.74, 2.8, 3.1]}, "next_atom_beyond_those_A": 3.31, "Voronoi_volume_A3": 17.6, "Bader_charge_e": -0.3}, "top_over_its_two_ends_eV": {"r²SCAN": [0.1, 1.04]}, "top_over_the_lowest_form_eV": {"r²SCAN": 1.67}}, {"hop": 4, "between_forms": ["one that isn't listed", "G"], "atoms_that_move_A": [["Si", 2.15], ["Si", 1.81], ["Si", 1.54]], "Si_at_the_top": {"height_A": 0.9, "neighbours_A": {"Si": [2.25, 2.41, 2.45], "Ti": [2.41, 2.57, 2.8, 2.81]}, "next_atom_beyond_those_A": 3.28, "Voronoi_volume_A3": 15.0}, "top_over_the_lowest_form_eV": {"r²SCAN": 2.32}}, {"hop": 5, "between_forms": ["F", "G"], "atoms_that_move_A": [["Si", 1.98], ["Sn", 1.38]], "Sn_at_the_top": {"height_A": 0.59, "neighbours_A": {"Si": [2.6, 2.63, 2.69, 2.72, 3.04, 3.24], "Ti": [2.73, 2.83, 2.9, 2.99]}, "next_atom_beyond_those_A": 3.65, "Voronoi_volume_A3": 17.5, "Bader_charge_e": -0.09}, "top_over_its_two_ends_eV": {"r²SCAN": [0.43, 0.16]}, "top_over_the_lowest_form_eV": {"r²SCAN": 2.42}}], "lowest_route_along_[1-10]": {"hops_in_a_repeat": 14, "repeat_A": {"[1-10]": 4.76, "normal to [1-10]": 0.0}, "highest_hop": 3, "migration_barrier_eV": {"r²SCAN": 1.67, "PBEsol": 1.8, "RPBE": 1.62}}, "lowest_route_along_the_normal_to_[1-10]": {"hops_in_a_repeat": 30, "repeat_A": {"[1-10]": 1.16, "normal to [1-10]": 7.52}, "highest_hop": 5, "migration_barrier_eV": {"r²SCAN": 2.42, "PBEsol": 2.69, "RPBE": 2.38}}}], "result": {"in the perfect crystal": {"migration_barrier_eV": {"r²SCAN": 0.79, "PBEsol": 0.93, "RPBE": 0.83}}, "along [1-10]": {"migration_barrier_eV": {"r²SCAN": 1.67, "PBEsol": 1.8, "RPBE": 1.62}}, "along the normal to [1-10]": {"migration_barrier_eV": {"r²SCAN": 2.42, "PBEsol": 2.69, "RPBE": 2.38}}, "segregation_energy_eV_negative_if_bound": {"r²SCAN": -2.71, "PBEsol": -2.69, "RPBE": -2.5}, "easiest_top_over_the_lowest_state_in_the_perfect_crystal_eV": {"r²SCAN": -1.04, "PBEsol": -0.89, "RPBE": -0.88}, "easiest_direction_less_the_perfect_crystal_eV": {"r²SCAN": 0.88, "PBEsol": 0.87, "RPBE": 0.79}, "agreement": "The methods agree on the sign. In r²SCAN, PBEsol and RPBE the migration barrier is higher along the boundary. They span 0.09 eV, or 10% of the largest.", "with_the_segregation_energy_counted": {"about": "That difference plus the segregation energy is the change in the activation energy of the flux that this defect carries, while it's dilute and in equilibrium with the perfect crystal. A strongly bound one soon fills its sites, and then gains less. Another defect may carry more.", "easiest_direction_less_the_perfect_crystal_eV": {"r²SCAN": -1.83, "PBEsol": -1.81, "RPBE": -1.71}, "agreement": "The methods agree on the sign. In r²SCAN, PBEsol and RPBE that flux has a lower activation energy along the boundary. They span 0.12 eV, or 7% of the largest."}, "log10_rates": {"about": "The common logarithm of (kT/h) exp(−E/kT), per second, with that migration barrier as E. The prefactor is assumed, and entropies and correlation are left out, so it may be off by a few powers of ten. It's for a defect that is already there.", "at_100_C": {"easiest direction": {"r²SCAN": -9.7, "PBEsol": -11.4, "RPBE": -9.0, "spread": 2.4}, "perfect crystal": {"r²SCAN": 2.2, "PBEsol": 0.3, "RPBE": 1.7, "spread": 1.9}}, "at_400_C": {"easiest direction": {"r²SCAN": 0.6, "PBEsol": -0.3, "RPBE": 1.0, "spread": 1.3}, "perfect crystal": {"r²SCAN": 7.2, "PBEsol": 6.2, "RPBE": 6.9, "spread": 1.0}}}}, "structures": {"of": "Sn in place of Si, with one Si vacancy, at the boundary, relaxed in r²SCAN", "cell_A": [[9.5151, 0.0, 0.0], [3.6002, 7.5218, 0.0], [0.0, 0.0, 28.5201]], "boundary_at_z_A": 14.26, "symbols": "Ti Ti Ti Ti Ti Ti Ti Ti Si Si Si Si Si Si Si Si Si Si Si Si Ti Ti Ti Ti Ti Ti Ti Ti Ti Ti Ti Ti Ti Ti Ti Ti Ti Ti Ti Ti Ti Ti Ti Ti Ti Ti Ti Ti Ti Ti Ti Ti Ti Ti Ti Ti Ti Ti Ti Ti Si Si Si Si Si Si Si Si Si Si Si Si Si Si Si Si Si Si Si Si Si Si Si Si Si Si Si Si Si Si Si Si Si Si Si Si Si Si Si Si Si Si Si Si Si Si Si Si Si Si Si Si Si Si Si Si Si Si Si Si Si Si Si Si Si Si Si Si Si Si Si Si Si Si Si Si Si Si Si Si Si Si Sn", "lowest_form_A": [[-0.02, 3.61, 1.32], [1.09, 0.76, 1.96], [3.6, 1.86, 27.32], [2.4, 4.92, 28.02], [4.74, 3.61, 1.32], [5.85, 0.76, 1.96], [8.36, 1.86, 27.32], [7.16, 4.92, 28.02], [0.09, 6.03, 0.62], [2.33, 2.71, 0.8], [2.41, 7.12, 0.99], [1.09, 3.11, 26.73], [-0.12, 5.99, 26.88], [1.19, 0.91, 28.02], [4.85, 6.03, 0.62], [7.09, 2.71, 0.8], [7.17, 7.12, 0.99], [5.85, 3.11, 26.73], [4.64, 5.99, 26.88], [5.94, 0.91, 28.02], [2.37, 7.06, 3.67], [3.52, 4.17, 4.31], [1.15, 2.96, 6.06], [2.32, 0.07, 6.65], [3.54, 6.38, 8.39], [-0.04, 3.48, 8.99], [2.36, 2.28, 10.8], [2.37, 6.86, 11.3], [-0.09, 5.7, 13.06], [1.02, 2.79, 13.72], [3.66, 3.82, 15.54], [2.52, 6.76, 16.22], [1.27, 0.42, 17.93], [0.12, 3.34, 18.56], [2.46, 4.54, 20.31], [1.28, 7.46, 20.9], [0.05, 1.14, 22.65], [3.62, 4.06, 23.26], [1.25, 5.24, 24.98], [1.21, 0.69, 25.58], [7.12, 7.06, 3.67], [8.27, 4.17, 4.31], [5.91, 2.96, 6.05], [7.08, 0.07, 6.64], [8.29, 6.39, 8.39], [4.72, 3.47, 8.98], [7.07, 2.31, 10.71], [7.11, 6.85, 11.35], [4.71, 5.61, 13.03], [6.0, 2.62, 13.76], [8.43, 3.89, 15.68], [7.4, 6.68, 16.2], [6.02, 0.45, 17.98], [4.86, 3.34, 18.6], [7.21, 4.56, 20.33], [6.04, 7.45, 20.9], [4.8, 1.14, 22.66], [8.38, 4.06, 23.26], [6.01, 5.25, 24.98], [5.97, 0.69, 25.58], [2.34, 4.87, 2.13], [3.52, 1.9, 2.76], [0.02, 5.93, 3.02], [1.16, 3.08, 3.52], [1.11, 0.72, 4.5], [1.15, 5.33, 5.13], [3.55, 1.82, 5.27], [3.57, 6.44, 5.85], [3.5, 4.12, 6.85], [-0.08, 1.22, 7.44], [1.19, 5.23, 7.62], [2.37, 2.32, 8.22], [2.3, 0.0, 9.2], [2.31, 4.62, 9.8], [0.01, 1.12, 9.95], [0.0, 5.75, 10.51], [-0.11, 3.5, 11.55], [1.2, 0.48, 12.16], [2.37, 4.52, 12.37], [3.48, 2.37, 13.26], [2.39, 6.69, 13.74], [1.28, 4.88, 15.07], [4.4, 0.24, 13.83], [1.34, 2.7, 16.37], [0.15, 5.62, 17.07], [3.6, 1.6, 17.12], [2.5, 4.44, 17.76], [2.51, 6.78, 18.76], [2.52, 2.17, 19.32], [0.07, 5.68, 19.56], [0.05, 1.08, 20.1], [0.1, 3.39, 21.11], [3.68, 6.3, 21.69], [2.4, 2.3, 21.87], [1.23, 5.2, 22.44], [1.29, 7.5, 23.44], [1.27, 2.89, 24.06], [3.59, 6.42, 24.2], [3.56, 1.79, 24.78], [3.62, 4.06, 25.83], [2.4, 7.06, 26.37], [7.1, 4.87, 2.13], [8.28, 1.9, 2.77], [4.78, 5.93, 3.02], [5.92, 3.08, 3.51], [5.86, 0.72, 4.5], [5.91, 5.33, 5.13], [8.31, 1.82, 5.28], [8.33, 6.44, 5.84], [8.26, 4.12, 6.85], [4.68, 1.22, 7.44], [5.94, 5.23, 7.61], [7.13, 2.33, 8.18], [7.04, 0.02, 9.17], [7.08, 4.64, 9.78], [4.68, 1.12, 9.98], [4.76, 5.72, 10.52], [4.74, 3.42, 11.52], [5.96, 0.47, 11.98], [7.12, 4.53, 12.38], [8.44, 1.54, 12.6], [8.28, 1.52, 14.88], [6.13, 4.84, 14.99], [6.06, 0.5, 15.47], [6.0, 2.72, 16.41], [4.87, 5.57, 17.0], [8.39, 1.58, 17.28], [7.23, 4.45, 17.81], [7.26, 6.8, 18.75], [7.23, 2.19, 19.4], [4.82, 5.69, 19.52], [4.78, 1.09, 20.12], [4.85, 3.4, 21.13], [8.44, 6.31, 21.7], [7.16, 2.29, 21.89], [5.98, 5.2, 22.45], [6.05, 7.51, 23.44], [6.02, 2.9, 24.07], [8.35, 6.42, 24.21], [8.33, 1.79, 24.78], [8.38, 4.06, 25.83], [7.16, 7.06, 26.37], [1.5, 0.28, 14.96]], "top_of_the_easiest_route_A": [[-0.02, 3.61, 1.32], [1.09, 0.76, 1.96], [3.6, 1.86, 27.32], [2.4, 4.92, 28.02], [4.74, 3.61, 1.32], [5.85, 0.76, 1.96], [8.36, 1.86, 27.32], [7.16, 4.92, 28.02], [0.09, 6.03, 0.62], [2.33, 2.71, 0.8], [2.41, 7.12, 0.99], [1.09, 3.11, 26.73], [-0.12, 5.99, 26.88], [1.19, 0.91, 28.02], [4.85, 6.03, 0.62], [7.09, 2.71, 0.8], [7.17, 7.12, 0.99], [5.85, 3.11, 26.73], [4.64, 5.99, 26.88], [5.94, 0.91, 28.02], [2.39, 7.05, 3.66], [3.55, 4.15, 4.28], [1.2, 2.94, 6.03], [2.38, 0.03, 6.6], [3.61, 6.35, 8.34], [0.04, 3.43, 8.96], [2.41, 2.23, 10.66], [2.43, 6.83, 11.23], [0.03, 5.65, 13.05], [1.3, 2.67, 13.72], [3.6, 3.98, 15.58], [2.38, 6.79, 16.43], [1.16, 0.5, 17.99], [0.04, 3.37, 18.61], [2.4, 4.57, 20.35], [1.22, 7.48, 20.95], [0.01, 1.16, 22.68], [3.58, 4.07, 23.27], [1.24, 5.25, 24.99], [1.19, 0.7, 25.59], [7.15, 7.05, 3.66], [8.3, 4.15, 4.29], [5.96, 2.94, 6.03], [7.14, 0.03, 6.6], [8.36, 6.34, 8.37], [4.8, 3.42, 8.94], [7.18, 2.23, 10.68], [7.21, 6.79, 11.29], [4.93, 5.52, 12.87], [5.95, 2.62, 13.76], [8.33, 3.92, 15.63], [7.28, 6.75, 16.25], [5.96, 0.48, 17.96], [4.78, 3.37, 18.57], [7.16, 4.57, 20.34], [5.98, 7.48, 20.91], [4.77, 1.16, 22.67], [8.34, 4.08, 23.28], [6.0, 5.25, 24.99], [5.95, 0.7, 25.6], [2.36, 4.87, 2.13], [3.53, 1.89, 2.75], [0.04, 5.92, 3.01], [1.18, 3.06, 3.49], [1.14, 0.71, 4.48], [1.19, 5.3, 5.1], [3.6, 1.8, 5.25], [3.62, 6.41, 5.81], [3.56, 4.1, 6.82], [-0.02, 1.18, 7.4], [1.25, 5.2, 7.59], [2.44, 2.29, 8.14], [2.37, -0.02, 9.14], [2.4, 4.58, 9.74], [0.08, 1.07, 9.92], [0.09, 5.7, 10.5], [0.06, 3.44, 11.54], [1.24, 0.43, 12.09], [2.54, 4.38, 12.26], [3.73, 1.48, 12.6], [3.58, 1.51, 14.88], [1.17, 4.81, 15.18], [1.24, 2.64, 16.4], [0.02, 5.62, 17.1], [3.52, 1.57, 17.28], [2.38, 4.47, 17.8], [2.45, 6.81, 18.87], [2.4, 2.21, 19.42], [0.0, 5.71, 19.59], [-0.03, 1.11, 20.15], [0.04, 3.42, 21.15], [3.63, 6.33, 21.71], [2.36, 2.31, 21.91], [1.18, 5.22, 22.47], [1.26, 7.52, 23.47], [1.23, 2.91, 24.08], [3.56, 6.44, 24.22], [3.54, 1.8, 24.79], [3.61, 4.06, 25.84], [2.39, 7.06, 26.38], [7.11, 4.87, 2.13], [8.28, 1.89, 2.76], [4.8, 5.92, 3.01], [5.94, 3.06, 3.5], [5.9, 0.71, 4.48], [5.95, 5.3, 5.11], [8.35, 1.8, 5.26], [8.38, 6.41, 5.82], [8.32, 4.09, 6.83], [4.74, 1.17, 7.39], [6.01, 5.2, 7.6], [7.2, 2.29, 8.15], [7.12, -0.03, 9.13], [7.16, 4.57, 9.78], [4.83, 1.06, 9.92], [4.84, 5.71, 10.42], [4.79, 3.37, 11.49], [6.02, 0.46, 12.07], [7.36, 4.38, 12.45], [8.47, 1.63, 12.71], [7.14, 6.66, 13.76], [8.8, 1.5, 15.03], [6.0, 4.86, 15.04], [5.95, 0.44, 15.3], [5.98, 2.68, 16.39], [4.81, 5.7, 17.02], [8.26, 1.65, 17.32], [7.14, 4.46, 17.8], [7.21, 6.8, 18.78], [7.14, 2.21, 19.43], [4.77, 5.71, 19.54], [4.73, 1.1, 20.13], [4.8, 3.41, 21.12], [8.38, 6.33, 21.72], [7.12, 2.32, 21.92], [5.94, 5.21, 22.46], [6.02, 7.52, 23.46], [5.98, 2.91, 24.08], [8.32, 6.44, 24.22], [8.3, 1.8, 24.8], [8.37, 4.06, 25.84], [7.15, 7.06, 26.38], [2.68, 6.6, 13.86]]}, "run_times": ["search for forms and paths on the learned potential PET-MAD (143 atoms): 3,525 s on 16 vCPUs (AMD EPYC).", "r²SCAN relaxations of forms, paths and saddles in the DFT code, 17 runs (143 atoms): 11 to 130 s each on one H100.", "force constants on the learned potential PET-MAD, from which DFT's optimiser starts, 15 runs (143 atoms): 38 to 336 s each on 8 vCPUs (AMD EPYC, Intel Xeon).", "search for forms and paths on the learned potential PET-MAD, 18 runs (95 to 143 atoms): 3 to 456 s each on 8 vCPUs (AMD EPYC, Intel Xeon).", "r²SCAN single point, with a search for lower electronic states, in the DFT code, 12 runs (143 atoms): 29 to 47 s each on one H100.", "PBEsol stresses of the perfect crystal, for its lattice, in the DFT code (6 atoms): 76 s on 16 vCPUs (AMD EPYC).", "PBEsol single point, with a search for lower electronic states, in the DFT code, 6 runs (143 to 144 atoms): 19 to 22 s each on one H100.", "RPBE stresses of the perfect crystal, for its lattice, in the DFT code (6 atoms): 59 s on 16 vCPUs (AMD EPYC).", "RPBE single point, with a search for lower electronic states, in the DFT code, 6 runs (143 to 144 atoms): 17 to 21 s each on one H100.", "r²SCAN single point, with a search for lower electronic states, in the DFT code (144 atoms): 26 s on one H200.", "r²SCAN relaxations of forms, paths and saddles in the DFT code, 9 runs (95 atoms): 54 to 433 s each on 8 vCPUs (AMD EPYC 9755).", "r²SCAN single point, with a search for lower electronic states, in the DFT code, 9 runs (95 to 96 atoms): 278 to 436 s each on 8 vCPUs (AMD EPYC, AMD EPYC 9755).", "PBEsol single point, with a search for lower electronic states, in the DFT code, 5 runs (95 to 96 atoms): 115 to 230 s each on 8 vCPUs (AMD EPYC, AMD EPYC 9755).", "RPBE single point, with a search for lower electronic states, in the DFT code, 5 runs (95 to 96 atoms): 99 to 225 s each on 8 vCPUs (AMD EPYC, AMD EPYC 9755)."]}